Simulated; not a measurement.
{"series": "Diffusion of W along the Σ7 (321)[-111] symmetric tilt boundary of metals", "what_changes": "the host", "about": "These values are gathered from the members' own records, and the series may have further members that aren't given here. A pair of members is compared in the methods that have both. The methods disagree on it if two put it in opposite orders, each by more than any stated margin, and it's otherwise too close to tell if one is within that margin. Signs are counted likewise. A percentage is null where the mean size is within the margin. Agreement between methods doesn't show that they're right.", "quantities": [{"quantity": "activation energy in the easiest direction, in eV", "methods_and_checks": ["r²SCAN forms and saddles in the DFT code, from a learned potential's search, with the other methods as single points on those structures, scaled to their own lattices. They're at 0 K, with one defect in a small periodic cell. Each activation energy counts from the lowest state in its own cell, so a boundary that binds the mover can have a higher one than the crystal and still carry more. H, B, C, N and O were made to travel only as interstitials. This sort missed its lab check, of activation energies in metals. Differences between guests in one metal were off by 0.41 eV, or 148% of their measured size. Differences between metals' self-diffusion were off by 0.50 eV, or 54% of their measured size. Most guests' measurements are of the triple product, which includes segregation, and were compared with the route's top over the guest in the perfect crystal. The median of three of our higher-energy boundaries stood for a polycrystal. Each was taken in its easiest direction, though a real polycrystal needs the harder ones too."], "members": [{"member": "Mo (bcc)", "note": "For W as an interstitial, or on a site beside an interstitial Mo atom, at the boundary: in this narrow cell it can travel through its periodic image, by a closed row of displaced atoms or by leaving a part of itself behind, which is no lone defect's route. Such forms, and the hops whose proposed paths do so, were set aside. ", "r²SCAN": 2.62, "PBEsol": 2.59, "RPBE": 2.44}, {"member": "Rh (fcc)", "r²SCAN": 2.11, "PBEsol": 2.21, "RPBE": 1.91}, {"member": "Ir (fcc)", "r²SCAN": 2.96, "PBEsol": 3.08, "RPBE": 2.73}], "agreement": {"margin": 0.05, "all methods": {"on_each_member's_sign": {"agree": 3, "disagree": 0}, "on_each_pair's_order": {"agree": 3, "disagree": 0}}, "PBEsol against r²SCAN": {"on_each_member's_sign": {"agree": 3, "disagree": 0}, "on_each_pair's_order": {"agree": 3, "disagree": 0}, "mean_difference": 0.0633, "mean_absolute_difference_as_percent_of_the_mean_size": 3.3, "mean_absolute_difference_in_changes_between_members_as_percent_of_their_mean_size": 17.6}, "RPBE against r²SCAN": {"on_each_member's_sign": {"agree": 3, "disagree": 0}, "on_each_pair's_order": {"agree": 3, "disagree": 0}, "mean_difference": -0.203, "mean_absolute_difference_as_percent_of_the_mean_size": 7.9, "mean_absolute_difference_in_changes_between_members_as_percent_of_their_mean_size": 5.9}}}, {"quantity": "segregation energy of the lowest state, in eV (negative where it's bound)", "methods_and_checks": ["r²SCAN forms and saddles in the DFT code, from a learned potential's search, with the other methods as single points on those structures, scaled to their own lattices. They're at 0 K, with one defect in a small periodic cell. Each activation energy counts from the lowest state in its own cell, so a boundary that binds the mover can have a higher one than the crystal and still carry more. H, B, C, N and O were made to travel only as interstitials. This sort missed its lab check, of activation energies in metals. Differences between guests in one metal were off by 0.41 eV, or 148% of their measured size. Differences between metals' self-diffusion were off by 0.50 eV, or 54% of their measured size. Most guests' measurements are of the triple product, which includes segregation, and were compared with the route's top over the guest in the perfect crystal. The median of three of our higher-energy boundaries stood for a polycrystal. Each was taken in its easiest direction, though a real polycrystal needs the harder ones too."], "members": [{"member": "Mo (bcc)", "note": "For W as an interstitial, or on a site beside an interstitial Mo atom, at the boundary: in this narrow cell it can travel through its periodic image, by a closed row of displaced atoms or by leaving a part of itself behind, which is no lone defect's route. Such forms, and the hops whose proposed paths do so, were set aside. ", "r²SCAN": 0.03, "PBEsol": 0.02, "RPBE": 0.02}, {"member": "Rh (fcc)", "r²SCAN": -0.03, "PBEsol": -0.03, "RPBE": -0.03}, {"member": "Ir (fcc)", "r²SCAN": -0.01, "PBEsol": -0.01, "RPBE": -0.01}], "agreement": {"margin": 0.05, "all methods": {"on_each_member's_sign": {"agree": 0, "disagree": 0, "too_close_to_tell": 3}, "on_each_pair's_order": {"agree": 0, "disagree": 0, "too_close_to_tell": 3}}, "PBEsol against r²SCAN": {"on_each_member's_sign": {"agree": 0, "disagree": 0, "too_close_to_tell": 3}, "on_each_pair's_order": {"agree": 0, "disagree": 0, "too_close_to_tell": 3}, "mean_difference": -0.00333, "mean_absolute_difference_as_percent_of_the_mean_size": null, "mean_absolute_difference_in_changes_between_members_as_percent_of_their_mean_size": null}, "RPBE against r²SCAN": {"on_each_member's_sign": {"agree": 0, "disagree": 0, "too_close_to_tell": 3}, "on_each_pair's_order": {"agree": 0, "disagree": 0, "too_close_to_tell": 3}, "mean_difference": -0.00333, "mean_absolute_difference_as_percent_of_the_mean_size": null, "mean_absolute_difference_in_changes_between_members_as_percent_of_their_mean_size": null}}}, {"quantity": "activation energy in the easiest direction less the perfect crystal's, in eV", "methods_and_checks": ["r²SCAN forms and saddles in the DFT code, from a learned potential's search, with the other methods as single points on those structures, scaled to their own lattices. They're at 0 K, with one defect in a small periodic cell. Each activation energy counts from the lowest state in its own cell, so a boundary that binds the mover can have a higher one than the crystal and still carry more. H, B, C, N and O were made to travel only as interstitials. This sort missed its lab check, of activation energies in metals. Differences between guests in one metal were off by 0.41 eV, or 148% of their measured size. Differences between metals' self-diffusion were off by 0.50 eV, or 54% of their measured size. Most guests' measurements are of the triple product, which includes segregation, and were compared with the route's top over the guest in the perfect crystal. The median of three of our higher-energy boundaries stood for a polycrystal. Each was taken in its easiest direction, though a real polycrystal needs the harder ones too."], "members": [{"member": "Mo (bcc)", "note": "For W as an interstitial, or on a site beside an interstitial Mo atom, at the boundary: in this narrow cell it can travel through its periodic image, by a closed row of displaced atoms or by leaving a part of itself behind, which is no lone defect's route. Such forms, and the hops whose proposed paths do so, were set aside. ", "r²SCAN": -2.09, "PBEsol": -1.88, "RPBE": -1.77}, {"member": "Rh (fcc)", "r²SCAN": -2.06, "PBEsol": -2.23, "RPBE": -1.99}, {"member": "Ir (fcc)", "r²SCAN": -1.91, "PBEsol": -2.08, "RPBE": -1.85}], "agreement": {"margin": 0.05, "all methods": {"on_each_member's_sign": {"agree": 3, "disagree": 0}, "on_each_pair's_order": {"agree": 1, "disagree": 1, "too_close_to_tell": 1}}, "PBEsol against r²SCAN": {"on_each_member's_sign": {"agree": 3, "disagree": 0}, "on_each_pair's_order": {"agree": 1, "disagree": 1, "too_close_to_tell": 1}, "mean_difference": -0.0433, "mean_absolute_difference_as_percent_of_the_mean_size": 9.1, "mean_absolute_difference_in_changes_between_members_as_percent_of_their_mean_size": 211.1}, "RPBE against r²SCAN": {"on_each_member's_sign": {"agree": 3, "disagree": 0}, "on_each_pair's_order": {"agree": 1, "disagree": 1, "too_close_to_tell": 1}, "mean_difference": 0.15, "mean_absolute_difference_as_percent_of_the_mean_size": 7.4, "mean_absolute_difference_in_changes_between_members_as_percent_of_their_mean_size": 144.4}}}, {"quantity": "activation energy of that mover's dilute flux in the easiest direction less the perfect crystal's, in eV (with the segregation energy counted)", "methods_and_checks": ["r²SCAN forms and saddles in the DFT code, from a learned potential's search, with the other methods as single points on those structures, scaled to their own lattices. They're at 0 K, with one defect in a small periodic cell. Each activation energy counts from the lowest state in its own cell, so a boundary that binds the mover can have a higher one than the crystal and still carry more. H, B, C, N and O were made to travel only as interstitials. This sort missed its lab check, of activation energies in metals. Differences between guests in one metal were off by 0.41 eV, or 148% of their measured size. Differences between metals' self-diffusion were off by 0.50 eV, or 54% of their measured size. Most guests' measurements are of the triple product, which includes segregation, and were compared with the route's top over the guest in the perfect crystal. The median of three of our higher-energy boundaries stood for a polycrystal. Each was taken in its easiest direction, though a real polycrystal needs the harder ones too."], "members": [{"member": "Mo (bcc)", "note": "For W as an interstitial, or on a site beside an interstitial Mo atom, at the boundary: in this narrow cell it can travel through its periodic image, by a closed row of displaced atoms or by leaving a part of itself behind, which is no lone defect's route. Such forms, and the hops whose proposed paths do so, were set aside. ", "r²SCAN": -2.07, "PBEsol": -1.86, "RPBE": -1.74}, {"member": "Rh (fcc)", "r²SCAN": -2.09, "PBEsol": -2.26, "RPBE": -2.02}, {"member": "Ir (fcc)", "r²SCAN": -1.91, "PBEsol": -2.09, "RPBE": -1.86}], "agreement": {"margin": 0.05, "all methods": {"on_each_member's_sign": {"agree": 3, "disagree": 0}, "on_each_pair's_order": {"agree": 1, "disagree": 1, "too_close_to_tell": 1}}, "PBEsol against r²SCAN": {"on_each_member's_sign": {"agree": 3, "disagree": 0}, "on_each_pair's_order": {"agree": 1, "disagree": 1, "too_close_to_tell": 1}, "mean_difference": -0.0467, "mean_absolute_difference_as_percent_of_the_mean_size": 9.2, "mean_absolute_difference_in_changes_between_members_as_percent_of_their_mean_size": 216.7}, "RPBE against r²SCAN": {"on_each_member's_sign": {"agree": 3, "disagree": 0}, "on_each_pair's_order": {"agree": 1, "disagree": 1, "too_close_to_tell": 1}, "mean_difference": 0.15, "mean_absolute_difference_as_percent_of_the_mean_size": 7.4, "mean_absolute_difference_in_changes_between_members_as_percent_of_their_mean_size": 155.6}}}]}